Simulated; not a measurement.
{"formula": "Ca4InSi3", "space_group": "Pmm2", "property": "Bader charges", "method": {"name": "r²SCAN, with Bader's analysis of the density", "program": "our DFT code", "known_error": "In our tests on over 100 crystals, our DFT code's and VASP's mean charges of an element differed by 0.01 e in the median, and by about 0.3 e at most, in perchlorates, where our DFT code's match a calculation with all the electrons."}, "notes": ["Sites are numbered by element in the order of the structure's list, and are given only where an element's atoms differ by 0.05 e or more.", "A Bader charge is not an oxidation state: in a salt it's usually smaller, and in an alloy it also counts how the atoms share the space.", "Our own script averages the atoms' charges, and gives any maximum of the density on a bond between two like atoms of a non-metal or metalloid to those atoms.", "Electrons between the atoms, as in an electride, count as an atom's unless the density has a maximum there."], "values": {"mean_charges_e": {"Ca": 1.36, "In": -1.16, "Si": -1.42}, "charges_of_unlike_sites_e": {"Si1": -1.34, "Si2": -1.61, "Si3": -1.32}, "mean_basin_volumes_Å3": {"Ca": 15.4, "In": 38.2, "Si": 35.0}}, "structure": {"cell": {"a": 4.109, "b": 4.553, "c": 10.951}, "sites": [["Ca", "1a", 0, 0, 0], ["Ca", "1b", 0, 0.5, 0.4819], ["Ca", "1c", 0.5, 0, 0.264], ["Ca", "1d", 0.5, 0.5, 0.7719], ["In", "1a", 0, 0, 0.6992], ["Si", "1b", 0, 0.5, 0.1945], ["Si", "1c", 0.5, 0, 0.5455], ["Si", "1d", 0.5, 0.5, 0.0644]], "relaxed_in": "r²SCAN", "starting_structure": "a guess, made by putting other elements into a known structure and scaling its cell"}, "ground_state": {"method": "r²SCAN", "program": "our DFT code", "energy_above_hull_meV_per_atom": 32, "magnetic_order": "none"}, "run_times": {"this_property": ["Our DFT code, r²SCAN single point with Bader charges (8 atoms, 432 k-points): 27 s on 4 vCPUs (AMD EPYC)."]}}